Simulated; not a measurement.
{"property": "local vibrational modes of a defect", "host": "hexagonal La₂O₃", "formula": "La2O3", "defect": "C on a site of La", "symbol": "C_La", "charge": "+1", "space_group_of_the_host": "P-3m1", "series": ["Local modes of an atom on a site of La in hexagonal La₂O₃", "Local modes of C_La in hexagonal La₂O₃, by charge", "Local modes of C_La(+1) across hosts"], "method": "Every value is calculated by DFT, and not measured, in the plane-wave PAW program VASP 6.6.1, and is in the meta-GGA r²SCAN unless it's under another method's name. The cell has 70 sites, on the lattice of r²SCAN in our DFT code, with one mean-value k-point, a cutoff of 500 eV and the PAW files C_GW_new, La_GW and O_GW_new. Its charge has a uniform background, and its forces no correction for that. Each run began with a rough one in PBEsol, from neutral atoms, whose mismatch in charge can set off a BRMIX warning there. The form and spin that it starts from were the lowest at this charge in HSE06, in a search of many sites, shapes and spins in our DFT code, on an earlier build, in which this charge is stable for some Fermi levels. That leaves out states whose carrier spreads into the host's bands. Such a search misses a lower form in about 4% of cases. r²SCAN relaxed that start, and moved the light atom (C#1) by ±0.02 Å along three axes. The other force constants began as the perfect supercell's in r²SCAN, with guessed springs for new bonds. Those that a local mode needs were then calculated, by further moves along it, until at least 95% of it lay along calculated moves. That analysis is by our own code. To compare methods, the screened hybrid HSE06 and the GGAs PBEsol and RPBE were each set to relax the defect in that cell, and to move it there along the highest of those modes, up to three (only the highest of a degenerate set), allowing for a small change in their shape. All keep that one lattice. Each method's own would change its values. There is no dispersion term, spin–orbit coupling, temperature or zero-point expansion of the lattice.", "lab_check": "For modes of heavier atoms, r²SCAN passed a check against 45 measured lines in semiconductors, with none in an oxide. It found no mode for one. Its harmonic values of the rest were 2.0% off on average and 9% at worst, and its changes between defects in one host were 8% off, with the right sign in 269 of the 270 that were over 3%. HSE06 was about 2% off, and PBEsol and RPBE 3 to 4% too low. Over both H and heavier atoms, 45 isotope shifts were 4.6% off. Most of the measured lines were read in abstracts, reviews and tables, and no mode in a gap of the host's bands was among them.", "known_error": "In 95 defects in oxides, nitrides and other crystals with wide gaps, a cell of about twice this size changed local modes by 0.5% on average and 2.6% at most, but for one that relaxed otherwise. A 2×2×2 k-mesh changed those of about 120 defects by 0.2% on average and 3% at most. Harder PAW files at 950 eV changed 115 defects' modes by 0.5% on average and 7% at most. Moving every atom changed three defects' by at most 0.2%. A mode near a band's edge can count as local in one cell and not in another, and one can be missed if it's weakly localised, above all in a gap, or if it lies mostly on a displaced neighbour. Under 1,000 cm⁻¹ HSE06's values, which come from its forces, are now and then rough. ", "definitions": "A local mode here lies outside the perfect crystal's phonon bands (over 1% above their top, or in a gap and 2.5% clear of them), and has at least 30% of its kinetic energy on the light atoms and their neighbours. The defect's other atoms may have modes of their own, which are given apart, and only where they were calculated and lie over 2% above the bands. The point group is that of the atoms within about 3 Å of the defect, to 0.05 Å. Modes that it makes degenerate are given as one, at their mean, since the cell's shape and its k-points can split them, and can lower the point group too. Wavenumbers are harmonic unless they're called anharmonic, and are for each element's commonest isotope. Whether a mode shows in infrared absorption or Raman scattering isn't calculated. A light atom's force constants and own wavenumbers are with every other atom held, along its three principal axes, and aren't lines of a spectrum. Its quartiles are those of the wavenumbers among which its kinetic energy along that axis is shared once all atoms move. Inside the host's bands these are rough, since they rest mostly on the perfect crystal's force constants, and are no sharp lines. A small v is a vacancy.", "notes": ["In the search r²SCAN preferred a somewhat different structure, so in r²SCAN this one may be metastable."], "structure_in_r²SCAN": {"shape": "One C lies 0.78 Å from a 7-fold site of La, with 3 O at 1.30 to 1.31 Å. One O lies between the sites, with 1 C at 1.30 Å, 2 O at 2.25 Å and 3 La at 2.74 to 3.16 Å. One O lies between the sites, with 4 La at 2.29 to 2.60 Å, 1 C at 2.76 Å and 3 O at 2.85 to 2.86 Å. One O lies between the sites, with 1 C at 1.30 Å, 2 O at 2.25 Å and 3 La at 2.71 to 2.97 Å. A 4-fold site of O is empty, 2.29 Å from the C, 3.13 Å from the O and 3.68 Å from the O. A 4-fold site of O is empty, 1.67 Å from the C, 2.08 Å from the O and 1.09 Å from the O. A 4-fold site of O is empty, 2.32 Å from the C, 1.03 Å from the O and 3.69 Å from the O.", "point_group": "C1", "atoms_Å": {"C#1": "0.000 0.000 0.000", "O#2": "1.126 0.647 -0.014", "O#3": "-0.011 -1.300 -0.033", "O#4": "-1.127 0.659 -0.001", "O#5": "0.024 0.001 -2.764"}, "largest_force_left_eV/Å": 0.01}, "electrons_in_r²SCAN": {"net_spin_μB": 0, "least_gap_within_one_spin_at_the_k_point_eV": 4.21, "energies_of_other_net_spins_above_it_unrelaxed_eV": {"2 μB": 4.22}}, "top_of_the_host's_phonon_bands_in_r²SCAN": "552 cm⁻¹, from the force constants of a perfect cell of 120 sites. Those lack the long-range field of the longest longitudinal optical waves, which may lie higher, or in a gap. Without that field a gap among the optical bands can also close, and a mode in it then isn't listed.", "local_modes": [{"r²SCAN_wavenumber_cm⁻¹": 1349, "degeneracy": 1, "lies": "144% above the host's phonon bands", "shares_of_its_kinetic_energy": {"C#1": 0.75, "O#2": 0.14, "O#3": 0.1}, "moves_for_a_longest_of_1": {"C#1": "-0.58 -0.81 -0.01", "O#2": "0.31 0.21 0.01", "O#3": "0.04 0.32 0.00", "O#4": "0.06 0.05 0.00"}, "changes_of_bonds_with_those_moves": {"C#1–O#2": 1.28, "C#1–O#3": -1.14, "C#1–O#4": -0.13}, "direction_of_C#1's_move": "90° from the c axis", "isotopes_in_r²SCAN": [{"change": "¹³C in place of ¹²C at C#1", "wavenumber_cm⁻¹": 1309, "shift_cm⁻¹": -39.4}], "by_method_cm⁻¹": {"r²SCAN": 1349, "HSE06": 1407, "PBEsol": 1347, "RPBE": 1313}, "methods'_range_as_%_of_their_mean": 7.0}, {"r²SCAN_wavenumber_cm⁻¹": 1325, "degeneracy": 1, "lies": "140% above the host's phonon bands", "shares_of_its_kinetic_energy": {"C#1": 0.75, "O#4": 0.14, "O#3": 0.07, "O#2": 0.04}, "moves_for_a_longest_of_1": {"C#1": "0.81 -0.58 -0.01", "O#2": "-0.19 -0.03 0.00", "O#3": "-0.06 0.25 0.00", "O#4": "-0.32 0.20 0.01"}, "changes_of_bonds_with_those_moves": {"C#1–O#2": -0.6, "C#1–O#3": -0.83, "C#1–O#4": 1.37}, "direction_of_C#1's_move": "89° from the c axis", "isotopes_in_r²SCAN": [{"change": "¹³C in place of ¹²C at C#1", "wavenumber_cm⁻¹": 1286, "shift_cm⁻¹": -38.8}, {"change": "¹⁸O in place of ¹⁶O at O#4", "wavenumber_cm⁻¹": 1315, "shift_cm⁻¹": -10.0}], "by_method_cm⁻¹": {"r²SCAN": 1325, "HSE06": 1380, "PBEsol": 1305, "RPBE": 1285}, "methods'_range_as_%_of_their_mean": 7.1}, {"r²SCAN_wavenumber_cm⁻¹": 1031, "degeneracy": 1, "lies": "87% above the host's phonon bands", "motion": "It's mostly a motion of other atoms, with under a tenth of its kinetic energy on C#1.", "shares_of_its_kinetic_energy": {"O#4": 0.34, "O#3": 0.33, "O#2": 0.33}, "moves_for_a_longest_of_1": {"C#1": "0.06 -0.02 0.09", "O#2": "0.84 0.50 -0.04", "O#3": "-0.02 -0.98 -0.05", "O#4": "-0.87 0.50 -0.02"}, "changes_of_bonds_with_those_moves": {"C#1–O#2": 0.94, "C#1–O#3": 0.97, "C#1–O#4": 1.06}, "by_method_cm⁻¹": {"r²SCAN": 1031, "HSE06": 1065, "PBEsol": 1017, "RPBE": 1004}, "methods'_range_as_%_of_their_mean": 6.0}, {"r²SCAN_wavenumber_cm⁻¹": 839, "degeneracy": 1, "lies": "52% above the host's phonon bands", "shares_of_its_kinetic_energy": {"C#1": 0.79, "O#2": 0.07, "O#3": 0.07, "O#4": 0.07}, "moves_for_a_longest_of_1": {"C#1": "0.00 0.01 -1.00", "O#2": "0.03 0.02 0.26", "O#3": "0.00 -0.04 0.26", "O#4": "-0.03 0.01 0.26"}, "direction_of_C#1's_move": "1° from the c axis", "isotopes_in_r²SCAN": [{"change": "¹³C in place of ¹²C at C#1", "wavenumber_cm⁻¹": 813, "shift_cm⁻¹": -25.8}]}, {"r²SCAN_wavenumber_cm⁻¹": 661, "degeneracy": 1, "lies": "20% above the host's phonon bands", "motion": "It's mostly a motion of other atoms, with under a tenth of its kinetic energy on C#1.", "shares_of_its_kinetic_energy": {"O#2": 0.36, "O#3": 0.32, "O#4": 0.25, "C#1": 0.07}, "moves_for_a_longest_of_1": {"C#1": "-0.39 0.31 0.00", "O#2": "0.22 -0.97 -0.01", "O#3": "0.79 0.49 0.01", "O#4": "-0.79 0.26 -0.01"}, "changes_of_bonds_with_those_moves": {"C#1–O#2": -0.11, "C#1–O#3": -0.19, "C#1–O#4": 0.32}, "isotopes_in_r²SCAN": [{"change": "¹³C in place of ¹²C at C#1", "wavenumber_cm⁻¹": 660, "shift_cm⁻¹": -1.9}]}, {"r²SCAN_wavenumber_cm⁻¹": 658, "degeneracy": 1, "lies": "19% above the host's phonon bands", "motion": "It's mostly a motion of other atoms, with under a tenth of its kinetic energy on C#1.", "shares_of_its_kinetic_energy": {"O#4": 0.38, "O#3": 0.3, "O#2": 0.25, "C#1": 0.07}, "moves_for_a_longest_of_1": {"C#1": "0.31 0.38 0.01", "O#2": "0.81 0.06 -0.03", "O#3": "-0.62 0.62 0.03", "O#4": "-0.40 -0.92 0.00"}, "changes_of_bonds_with_those_moves": {"C#1–O#2": 0.27, "C#1–O#3": -0.23}, "isotopes_in_r²SCAN": [{"change": "¹³C in place of ¹²C at C#1", "wavenumber_cm⁻¹": 656, "shift_cm⁻¹": -1.9}]}], "light_atoms_in_r²SCAN": [{"atom": "C#1", "neighbours_Å": {"O#2": 1.298, "O#3": 1.3, "O#4": 1.306}, "principal_axes": [{"axis": "-0.58 -0.82 -0.01", "force_constant_eV/Å²": 61.6, "own_wavenumber_cm⁻¹": 1181, "quartiles_cm⁻¹": [660, 1350, 1350]}, {"axis": "-0.82 0.58 0.01", "force_constant_eV/Å²": 59.5, "own_wavenumber_cm⁻¹": 1162, "quartiles_cm⁻¹": [660, 1320, 1320]}, {"axis": "0.01 -0.01 1.00", "force_constant_eV/Å²": 24.8, "own_wavenumber_cm⁻¹": 750, "quartiles_cm⁻¹": [840, 840, 840]}]}], "bonds_by_method_Å": {"mean from C#1 to O#2, O#3 and O#4": {"r²SCAN": 1.301, "HSE06": 1.294, "PBEsol": 1.306, "RPBE": 1.312}}, "host_crystal": {"primitive_cell_Å": ["3.9352 0.0000 0.0000", "-1.9676 3.4080 0.0000", "0.0000 0.0000 6.1270"], "supercell_matrices": {"70 sites": [[2, -1, 0], [-1, -3, -1], [1, 3, -1]]}}, "run_times": ["r²SCAN relaxation, force constants and local modes, in VASP, in the small cell (70 atoms): 9,801 s on 16 vCPUs (AMD EPYC).", "HSE06 relaxation and displacements, in VASP, in the small cell (70 atoms): 9,102 s on 32 vCPUs (AMD EPYC).", "PBEsol relaxation and displacements, in VASP, in the small cell (70 atoms): 4,366 s on 16 vCPUs (Intel Xeon).", "RPBE relaxation and displacements, in VASP, in the small cell (70 atoms): 4,146 s on 16 vCPUs (Intel Xeon).", "r²SCAN single point at another spin, in VASP, in the small cell (70 atoms): 605 s on 16 vCPUs (AMD EPYC)."]}